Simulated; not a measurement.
{"formula": "Na2Cr2As2H", "space_group": "I4/mmm", "property": "Bader charges", "method": {"name": "r²SCAN, with Bader's analysis of the density", "program": "our DFT code", "known_error": "In our tests on over 100 crystals, our DFT code's and VASP's mean charges of an element differed by 0.01 e in the median, and by about 0.3 e at most, in perchlorates, where our DFT code's match a calculation with all the electrons."}, "notes": ["A Bader charge is not an oxidation state: in a salt it's usually smaller, and in an alloy it also counts how the atoms share the space.", "Our own script averages the atoms' charges, and gives any maximum of the density on a bond between two like atoms of a non-metal or metalloid to those atoms.", "Electrons between the atoms, as in an electride, count as an atom's unless the density has a maximum there.", "The remaining notes are on the crystal's structure and ground state.", "r²SCAN can give a metal moments that are too large, or that the real one lacks, and can choose the wrong order."], "structure": {"cell": {"a": 3.963, "c": 14.792}, "sites": [["Na", "4e", 0, 0, 0.1784], ["Cr", "4c", 0, 0.5, 0], ["As", "4e", 0, 0, 0.387], ["H", "2a", 0, 0, 0]], "relaxed_in": "r²SCAN", "starting_structure": "a guess, made by putting other elements into another crystal's structure, and relaxing or resizing it with learned potentials"}, "values": {"mean_charges_e": {"Na": 0.82, "Cr": 0.91, "As": -1.45, "H": -0.57}, "mean_basin_volumes_Å3": {"Na": 9.4, "Cr": 11.7, "As": 33.8, "H": 6.4}}, "ground_state": {"method": "r²SCAN", "program": "our DFT code", "energy_above_hull_meV_per_atom": 0, "magnetic_order": "antiferromagnetic"}, "run_times": {"this_property": ["Our DFT code, r²SCAN single point with Bader charges (14 atoms, 392 k-points, spin-polarised): 11 s on 16 vCPUs (AMD EPYC)."]}}